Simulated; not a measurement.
{"series": "Adsorption of the monoaminosilanes on TiN(111), with a full layer of NH in the places of the next N", "what_changes": "the amino group", "about": "These values are gathered from the members' own records, and the series may have further members that aren't given here. A pair of members is compared in the methods that have both. The methods disagree on it if two put it in opposite orders, each by more than any stated margin, and it's otherwise too close to tell if one is within that margin. Signs are counted likewise. A percentage is null where the mean size is within the margin. Agreement between methods doesn't show that they're right.", "quantities": [{"quantity": "adsorption energy, in eV", "methods_and_checks": ["Plane-wave PAW DFT, with one adsorbate in a periodic slab's cell. A learned potential proposed the poses, r²SCAN+rVV10 relaxed the best, and the other functionals took its lowest structure, which they relaxed again on metals and left as it was elsewhere, so another form may be lower in them. Each value is for the lowest structure found in which the adsorbate stays whole, counted from the clean slab and the free adsorbate, and is negative for binding. A member that reacted in every start, or in effect in its lowest structure, is missing. Reactions weren't searched for and no barrier was calculated, so a member with no remark on a lower product may be only metastable too. Members can also differ in their cell, as each one's coverage shows, and unlike surfaces in their slab's thickness and in how fully they're ended."], "members": [{"member": "SiH3(NMe2)", "note": "1.1 per nm²; hydrogen-bonded; its class is unchecked against measurements", "r²SCAN+rVV10": -0.48, "rev-vdW-DF2": -0.45, "vdW-DF2": -0.47}, {"member": "SiH3(NEt2)", "note": "1.1 per nm²; hydrogen-bonded; its class is unchecked against measurements", "r²SCAN+rVV10": -0.59, "rev-vdW-DF2": -0.52, "vdW-DF2": -0.52}, {"member": "SiH3(NiPr2)", "note": "1.1 per nm²; no bond to the surface; its class is unchecked against measurements", "r²SCAN+rVV10": -0.65, "rev-vdW-DF2": -0.55, "vdW-DF2": -0.57}, {"member": "SiH3(NSi2H6)", "note": "1.1 per nm²; no bond to the surface; its class is unchecked against measurements", "r²SCAN+rVV10": -0.52, "rev-vdW-DF2": -0.48, "vdW-DF2": -0.49}], "agreement": {"margin": 0.05, "all methods": {"on_each_member's_sign": {"agree": 4, "disagree": 0}, "on_each_pair's_order": {"agree": 2, "disagree": 0, "too_close_to_tell": 4}}, "rev-vdW-DF2 against r²SCAN+rVV10": {"on_each_member's_sign": {"agree": 4, "disagree": 0}, "on_each_pair's_order": {"agree": 3, "disagree": 0, "too_close_to_tell": 3}, "mean_difference": 0.06, "mean_absolute_difference_as_percent_of_the_mean_size": 10.7, "mean_absolute_difference_in_changes_between_members_as_percent_of_their_mean_size": 41.4}, "vdW-DF2 against r²SCAN+rVV10": {"on_each_member's_sign": {"agree": 4, "disagree": 0}, "on_each_pair's_order": {"agree": 2, "disagree": 0, "too_close_to_tell": 4}, "mean_difference": 0.0475, "mean_absolute_difference_as_percent_of_the_mean_size": 8.5, "mean_absolute_difference_in_changes_between_members_as_percent_of_their_mean_size": 43.1}}}]}